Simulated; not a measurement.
{"film": "amorphous In–Ga–Zn oxide (In:Ga:Zn = 1:1:2)", "defect": "an added N₂ molecule", "series": "N₂ molecules in amorphous In–Ga–Zn oxide (In:Ga:Zn = 1:1:2), from site to site", "method": "Plane-wave PAW DFT in our DFT code, at the one k-point (¼, ¼, ¼) and at the film's own fixed lattice. r²SCAN found the structures, with the middle of a smooth cutoff at 330 eV in the searches and then at 540 eV. HSE06, DD-PBE0 and HISS are single points at those structures, at 510 eV. DD-PBE0 has 1/ε∞ = 0.28 of exact exchange, by the film's calculated ε∞, and HISS is a double range-separated hybrid. An even number of electrons was relaxed without spin, and then tested for a lower magnetic state in r²SCAN, but not in the hybrids. \"HSE06, relaxed\" is no single point, but has each structure converged again in HSE06. At each charge DFT relaxed starting structures about the site. Where a first round of those gave a form of the wanted sort, with an even number of electrons, a learned potential proposed more. The lowest form of that sort was taken, which needn't be the lowest in the cell. Where hops were searched, it then settled, step by step, into any lower minimum that it reaches with its charge kept, either over less than 0.2 eV or, if that minimum is no hop away, by a way no higher than its lowest hop. The film wasn't annealed about it. Only whole, neutral N₂ was searched. The first starts lay within about 3.5 Å of the chosen O, and were followed wherever they relaxed to. No dispersion correction was added, which would lower a molecule's energy in the film. Its turning and rattling are treated as harmonic vibrations, which is crude in a wide void. A formation energy counts from the free molecule at rest. The edges are from a 2×2×2 mesh through Γ. Electrons that spread over more than a quarter of the atoms are the band's, and give no value. Atoms' charges and spins, lengths and harmonic wavenumbers are r²SCAN's, the last with all but the defect's own atoms held. A free energy adds the ideal gases, those atoms' modes and an O₂'s spin states, less the chosen O's three modes for each O of the film that those atoms include or replace, and no other change in the film's vibrations or edges. To see whether the glass itself had relaxed, each of r²SCAN's forms was undone and relaxed, which can miss a gain. A form one hop away wasn't, and may include one. It's the end of a hop that was recorded, and others may end lower. In, Ga and Zn count as bonded to O, F or N within 2.65, 2.35 and 2.5 Å, and to Cl within 0.35 more. Two anions are bonded within 2.1 Å, or 2.3 with Cl. A metal's count of O leaves out an added O₂. Its bond to O is broken or made if it passes that length by 0.15 Å on both sides. Coordinates are in Å from the middle of the defect's anions, or from the O that has most of a lone hole, as are a form's distances to the chosen site and to other forms. The film's change leaves out any atom that is added or taken out, with its bonds.", "film's_making": "The film is modelled by 8 cubic, periodic and stoichiometric cells of 162 atoms, with no surface and no hydrogen of their own. A learned potential cooled each from a melt, at 30 K/ps from 1,900 to 700 K, at no pressure. Most compositions were cooled more slowly, but those like this one then tend to crystallise. r²SCAN relaxed the cells to zero pressure, though a cube keeps a shear stress of about 1 GPa, and aged them: it put a vacancy (neutral, and +2) or a proton at each O, or a hydride beside each metal atom, relaxed, undid that and relaxed again, and kept any form that was over 0.04 eV lower with no O–O or metal–metal bond. A wider search can still find lower ones. A sputtered or ALD film isn't made so, and its structure may differ.", "known_errors": "At 30 sites of ten such defects in three compositions, r²SCAN's search was repeated with up to twice the starts and other random shakes. Of their 55 forms, 51 kept their energy within 0.05 eV. The other four differed by 0.3 to 0.5 eV (20 to 35% of r²SCAN's mean gap), two each way, so a search can miss a lower form. In cells four times as large, relaxed again in r²SCAN at the lower cutoff and with no new search, 55 formation energies moved by 0.13 eV, and 39 levels by 0.12 (root mean squares; both about 9% of that gap). Those of charged added O, of two holes and of two trapped electrons moved by up to 0.5. At the same structures, 16 r²SCAN levels differed in VASP by 0.04 eV, and 47 formation energies by 0.08 (root mean squares; 3 and 6% of that gap).", "lab_check": "No energy or level of this defect in an amorphous film was compared with a measurement, so those and their trends with composition are unchecked.", "cell": {"atoms": "In18 Ga18 Zn36 O90", "side_Å": 12.81, "film's_density_g/cm³": 5.67}, "site": "cell 1, site 152, an O that was chosen beside its cell's widest void", "cell's_gap_eV": {"r²SCAN": 1.35, "HSE06": 2.51, "DD-PBE0": 3.5, "HISS": 3.42, "HSE06, relaxed": 2.56}, "charges": [{"charge": "0", "starting_structures": "27", "it_is": "an N₂ molecule", "bonds": ["N–N at 1.095 Å"], "its_anions": [{"atom": "N", "its_metals_(and_how_many_O_each_has)": "none", "Bader_charge_e": -0.03}, {"atom": "N", "its_metals_(and_how_many_O_each_has)": "none", "Bader_charge_e": -0.05}], "from_the_chosen_site_Å": 2.8, "film's_change": {"furthest_move": "Zn by 1.16 Å", "move_over_0.5_Å": "2 Zn and 4 O", "bonds_broken": "1 In–O and 3 Zn–O", "bonds_made": "2 In–O and 3 Zn–O"}, "atoms_within_3.5_Å_xyz": "N 0.44 0.03 -0.33; N -0.44 -0.03 0.33; Zn 1.20 2.06 1.22; O 2.15 0.48 1.74; O -1.24 -2.54 0.27; O 0.17 -2.01 -2.08; O -0.94 1.04 -2.58; O 0.57 2.83 -0.60; Zn 0.29 -0.39 -3.18; Ga -2.59 0.78 -1.76; O -2.79 -0.94 -1.35; O -2.68 1.84 -0.28; In -2.54 -1.47 1.47; Ga 1.65 -2.67 -1.15; Ga -1.74 -2.43 -1.61; O -0.35 -0.85 3.28", "its_own_atoms'_wavenumbers_cm⁻¹": [2380, 225, 213, 186, 161, 124], "formation_energy_eV": {"r²SCAN": 0.63, "HSE06": 0.97, "DD-PBE0": 0.93, "HISS": 0.86, "HSE06, relaxed": 0.98}, "to_add_for_a_free_energy_eV": {"against": "1 bar of N₂"}}], "notes": ["At charge 0, this is the form into which it settled while its hops were searched, 0.13 eV under the first search's lowest in r²SCAN."], "note_on_the_runs": "A run of rough relaxations has up to four, with the time of all and the steps of the longest.", "run_times": ["rough r²SCAN relaxations of a search, in our DFT code, 9 runs (162 to 164 atoms): 116 to 767 s each on 4 vCPUs (AMD EPYC, AMD EPYC 9755, Intel Xeon).", "relaxations with a learned potential, and not DFT (164 atoms): 8 s on one shared H100.", "r²SCAN relaxation and single point, in our DFT code, 3 runs (162 to 164 atoms): 250 to 551 s each on 8 vCPUs (Intel Xeon).", "single points in HSE06, DD-PBE0, HISS, with the search for lower states, in our DFT code, 2 runs (164 atoms): 38 to 52 s each on one H100.", "HSE06 relaxation and single point, in our DFT code, 2 runs (164 atoms): 22 to 41 s each on one H100.", "r²SCAN force constants by finite differences, in our DFT code, 3 runs (162 to 164 atoms): 293 to 708 s each on 8 vCPUs (Intel Xeon).", "the molecule N₂ in each method, with its modes, in our DFT code (2 atoms): 185 s on 8 vCPUs (Intel Xeon).", "rough r²SCAN relaxations of a search, in our DFT code (162 atoms): 8 s on one H200.", "r²SCAN relaxation and single point, in our DFT code (162 atoms): 14 s on one H200.", "single points in HSE06, DD-PBE0, HISS, with the search for lower states, in our DFT code (162 atoms): 40 s on one H200.", "HSE06 relaxation and single point, in our DFT code (162 atoms): 21 s on one H200.", "single points in r²SCAN, HSE06, DD-PBE0, HISS, with the search for lower states, in our DFT code (162 atoms): 114 s on one H200.", "single points in HSE06, with the search for lower states, in our DFT code (162 atoms): 39 s on one H200."]}